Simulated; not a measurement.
{"formula": "SrSnTe3", "space_group": "Pnma", "property": "Bader charges", "method": {"name": "r²SCAN+rVV10, with Bader's analysis of the density", "program": "our DFT code", "known_error": "In our tests on over 100 crystals, our DFT code's and VASP's mean charges of an element differed by 0.01 e in the median, and by about 0.3 e at most, in perchlorates, where our DFT code's match a calculation with all the electrons."}, "notes": ["Sites are numbered by element in the order of the structure's list, and are given only where an element's atoms differ by 0.05 e or more.", "A Bader charge is not an oxidation state: in a salt it's usually smaller, and in an alloy it also counts how the atoms share the space.", "Our own script averages the atoms' charges, and gives any maximum of the density on a bond between two like atoms of a non-metal or metalloid to those atoms.", "Electrons between the atoms, as in an electride, count as an atom's unless the density has a maximum there.", "The values leave out spin–orbit coupling."], "structure": {"cell": {"a": 8.965, "b": 4.43, "c": 16.251}, "sites": [["Sr", "4c", 0.0951, 0.25, 0.1797], ["Sn", "4c", 0.3278, 0.25, 0.9335], ["Te", "4c", 0.1791, 0.25, 0.7772], ["Te", "4c", 0.3697, 0.25, 0.5015], ["Te", "4c", 0.4747, 0.25, 0.1142]], "relaxed_in": "r²SCAN+rVV10", "starting_structure": "a guess, made by putting other elements into another crystal's structure, and relaxing or resizing it with learned potentials"}, "values": {"mean_charges_e": {"Sr": 1.48, "Sn": 0.77, "Te": -0.75}, "charges_of_unlike_sites_e": {"Te1": -1.01, "Te2": -0.59, "Te3": -0.65}, "mean_basin_volumes_Å3": {"Sr": 20.4, "Sn": 22.3, "Te": 39.5}}, "ground_state": {"method": "r²SCAN+rVV10", "program": "our DFT code", "energy_above_hull_meV_per_atom": 38, "magnetic_order": "none"}, "run_times": {"this_property": ["Our DFT code, r²SCAN+rVV10 single point with Bader charges (20 atoms, 128 k-points): 41 s on 16 vCPUs (AMD EPYC)."]}}